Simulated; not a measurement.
{"formula": "Fr2KGa3F12", "space_group": "R-3m", "property": "Bader charges", "method": {"name": "r²SCAN, with Bader's analysis of the density", "program": "our DFT code", "known_error": "In our tests on over 100 crystals, our DFT code's and VASP's mean charges of an element differed by 0.01 e in the median, and by about 0.3 e at most, in perchlorates, where our DFT code's match a calculation with all the electrons."}, "notes": ["A Bader charge is not an oxidation state: in a salt it's usually smaller, and in an alloy it also counts how the atoms share the space.", "Our own script averages the atoms' charges, and gives any maximum of the density on a bond between two like atoms of a non-metal or metalloid to those atoms.", "The values leave out spin–orbit coupling.", "The remaining notes are on the crystal's structure and ground state.", "Nearly all the compounds of Fr from which the hull is built are copies of like elements' compounds, so a missing competing phase is likelier than usual.", "The gap of a halide in r²SCAN is typically 25 to 35% too narrow, by our tests."], "structure": {"cell": {"a": 7.4, "c": 18.91}, "sites": [["Fr", "6c", 0, 0, 0.3848], ["K", "3a", 0, 0, 0], ["Ga", "9d", 0.5, 0, 0.5], ["F", "18h", 0.1262, 0.8738, 0.1596], ["F", "18h", 0.156, 0.844, 0.737]], "relaxed_in": "r²SCAN", "starting_structure": "a guess, made by putting other elements into another crystal's structure, with its cell estimated from like compounds, by learned potentials and a fit to DFT's volumes"}, "values": {"mean_charges_e": {"Fr": 0.96, "K": 0.9, "Ga": 2.21, "F": -0.79}, "mean_basin_volumes_Å3": {"Fr": 40.6, "K": 18.9, "Ga": 6.5, "F": 14.9}}, "ground_state": {"method": "r²SCAN", "program": "our DFT code", "energy_above_hull_meV_per_atom": 0, "magnetic_order": "none"}, "run_times": {"this_property": ["Our DFT code, r²SCAN single point with Bader charges (18 atoms, 5×5×5 k-mesh): 45 s on 4 vCPUs (Intel Xeon)."]}}